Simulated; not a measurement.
{"subject": "Diffusion of Cu along the coincidence interface of Ru(0001) with N-terminated wurtzite AlN(000-1)", "series": ["Solutes and the host's own atoms diffusing along the coincidence interface of Ru(0001) with N-terminated wurtzite AlN(000-1), in which the moving element changes", "Diffusion of Cu along interfaces of Ru (hcp), in which the liner or cap changes"], "method": "Plane-wave PAW r²SCAN, at a cutoff of 510 eV, with no spin–orbit coupling, zero-point energy, tunnelling or entropy. The periodic cell has 156 sites and one defect, 9.4 Å from its images. Its size is fixed, as are the atoms at its second interface, 15.0 Å away through the Ru and 10.3 Å on the other side. The perfect crystal's cell has 96 sites, and meshes that are about as dense. A learned potential proposed the defect's forms and the hops between them, some of several atoms at once, from 4.5 Å into the Ru, where heights are negative, to 1.0 Å beyond the interface. The guest wasn't tried on the sites of the AlN or inside that, where it may lie lower. An optimiser of ours then relaxed on r²SCAN's forces the forms that might be lowest, and the forms and saddles of the lowest routes, aiming at 0.03 eV/Å, on 6 k-points and with a Gaussian smearing of 0.25 eV. Those runs had no spin. It passed by those of the host's hops that the potential, corrected by the case's DFT results, put about 0.3 eV or more under their route's top. Hops in which atoms pass from site to site in a ring round the cell were left out. Each relaxed hop was traced from end to end, in steps that move no atom by more than about 1 Å, so a short one may have no points but its ends and its top. No frequencies were calculated. Each energy is a single point on 31 k-points, with a search for lower electronic states, extrapolated from a smearing of 0.15 eV. There the program solves a few k-points and interpolates to the rest, and the search's trials take a coarser mesh. The other methods are such single points on r²SCAN's deciding structures, on 31 k-points, scaled to their own volume of Ru: PBEsol (480 eV, lengths × 0.9954) and RPBE (480 eV, lengths × 1.0116). Lengths, charges and moments are r²SCAN's. A route is a chain of hops that carries Cu on without end, at least partly along the named direction, and its migration barrier is its highest point over that defect's lowest form. A guest and its vacancy or extra atom travel together, within about half the cell's width, so routes on which they part are left out. Each activation energy counts from the lowest state in its own cell, so where the interface binds the mover it can have a higher one than the crystal and still carry more. An activation energy adds the cost of forming that defect from the lowest state of Cu in the same cell, with the host's atoms taken from or given to the perfect crystal.", "known_errors": "In random cases without a gap, a second search, twice as hard and on another potential, changed the easiest direction's value by 0.03 eV on average (2% of the mean value), and by over 0.1 eV in 4 of 32, and the other direction's by 0.02 eV on average (1% of the mean value), and by over 0.1 eV in 3 of 32. In tests, mostly of metals' grain boundaries, a new search in a cell of about twice the area changed the easiest direction's value by 0.15 eV on average (8% of the mean value), and by over 0.1 eV in 7 of 12, and the other direction's by 0.13 eV on average (6% of the mean value), and by over 0.1 eV in 3 of 11. One ordered boundary or interface at 0 K isn't a real one, which is more disordered and has many routes.", "lab_check": "This sort missed its lab check, of activation energies along wires' interfaces. Differences between liners or caps were off by 0.39 eV, or 128% of their measured size. Real liners and caps are often amorphous, and ours are crystals.", "clean_interface": {"method": "r²SCAN", "surface_cells_of_wire_and_partner": [4, 3], "angle_between_their_shortest_lattice_vectors_deg": 30.0, "wire_strain_percent": 0, "partner_principal_strains_percent": [0.5, 0.5], "wire_thickness_A": 15.0, "partner_thickness_A": 10.3, "wire_atoms_in_a_full_layer": 12, "wire_atoms_added_at_the_interface": 0, "wires_outer_layers": [{"atoms": 12, "spacing_from_the_partners_first_layer_A": 2.09}], "pairs_across_the_interface": {"Ru-Al": {"shortest_A": 2.83, "within_3.2_A": {"pairs_per_nm2": 11.8, "mean_A": 2.83}}, "Ru-N": {"shortest_A": 2.2, "within_2.6_A": {"pairs_per_nm2": 11.8, "mean_A": 2.2}}}, "work_of_separation_J_m2": 3.52, "work_of_parting_one_layer_within_the_wire_J_m2": 5.36, "found_by": "learned potentials' searches over translations and the number of the wire's atoms, with the lowest forms relaxed in r²SCAN. The orientation and termination were chosen, and the interface was kept sharp."}, "in_the_perfect_crystal": [{"defect": "Cu on a site", "searched": {"PET-MAD": {"starts": 5, "forms": 1}, "r²SCAN": {"forms": 1}}, "forms": [{"form": "A", "Cu": {"neighbours_A": {"Ru": [2.65, 2.65, 2.65, 2.65, 2.65, 2.65, 2.71, 2.71, 2.71, 2.71, 2.71, 2.71]}, "next_atom_beyond_those_A": 3.78, "Voronoi_volume_A3": 13.6, "from_the_nearest_Ru_site_A": 0.0, "Bader_charge_e": 0.07}, "over_the_lowest_form_eV": {"r²SCAN": 0.0}}], "lowest_form_over_the_lowest_state_of_Cu_here_eV": {"r²SCAN": 0.0, "PBEsol": 0.0, "RPBE": 0.0}}, {"defect": "Cu in place of Ru, with one Ru vacancy", "searched": {"PET-MAD": {"starts": 40, "forms": 9, "paths": 29}, "r²SCAN": {"forms": 6, "paths": 2, "further_tops_looked_at": 2}}, "forms": [{"form": "A", "Cu": {"neighbours_A": {"Ru": [2.62, 2.62, 2.65, 2.67, 2.67, 2.67, 2.67, 2.7, 2.7, 2.72, 2.72]}, "next_atom_beyond_those_A": 3.76, "Voronoi_volume_A3": 14.6, "from_the_nearest_Ru_site_A": 0.03, "Bader_charge_e": 0.06}, "emptiest_Ru_site_before_it_was_emptied": {"neighbours_A": {"Ru": [2.64, 2.64, 2.64, 2.64, 2.64, 2.64, 2.7, 2.7, 2.7, 2.7, 2.7, 2.7]}, "next_atom_beyond_those_A": 3.78, "Voronoi_volume_A3": 13.5}, "nearest_atom_to_that_site_now_A": 2.61, "Cu_to_that_A": 2.62, "over_the_lowest_form_eV": {"r²SCAN": 0.0}}, {"form": "B", "Cu": {"neighbours_A": {"Ru": [2.64, 2.64, 2.64, 2.64, 2.65, 2.65, 2.69, 2.7, 2.71, 2.72, 2.76]}, "next_atom_beyond_those_A": 3.75, "Voronoi_volume_A3": 14.6, "from_the_nearest_Ru_site_A": 0.02, "Bader_charge_e": 0.05}, "emptiest_Ru_site_before_it_was_emptied": {"neighbours_A": {"Ru": [2.64, 2.64, 2.64, 2.64, 2.64, 2.64, 2.7, 2.7, 2.7, 2.7, 2.7, 2.7]}, "next_atom_beyond_those_A": 3.78, "Voronoi_volume_A3": 13.5}, "nearest_atom_to_that_site_now_A": 2.61, "Cu_to_that_A": 2.69, "over_the_lowest_form_eV": {"r²SCAN": 0.03}}], "lowest_form_over_the_lowest_state_of_Cu_here_eV": {"r²SCAN": 2.62, "PBEsol": 2.84, "RPBE": 2.45}, "main_hops": [{"hop": 1, "between_forms": ["A", "A"], "atoms_that_move_A": [["Cu", 2.59]], "Cu_at_the_top": {"neighbours_A": {"Ru": [2.42, 2.42, 2.42, 2.42]}, "next_atom_beyond_those_A": 2.97, "Voronoi_volume_A3": 17.1, "Bader_charge_e": 0.15}, "top_over_its_two_ends_eV": {"r²SCAN": [1.29, 1.29]}, "top_over_the_lowest_form_eV": {"r²SCAN": 1.29}}, {"hop": 2, "between_forms": ["A", "B"], "atoms_that_move_A": [["Ru", 2.6]], "Ru_at_the_top": {"neighbours_A": {"Ru": [2.42, 2.45, 2.46], "Cu": [2.48]}, "next_atom_beyond_those_A": 2.92, "Voronoi_volume_A3": 17.2, "Bader_charge_e": 0.05}, "top_over_its_two_ends_eV": {"r²SCAN": [2.12, 2.09]}, "top_over_the_lowest_form_eV": {"r²SCAN": 2.12}}], "lowest_route_in_any_direction": {"hops_in_a_repeat": 6, "repeat_A": 4.26, "highest_hop": 2, "migration_barrier_eV": {"r²SCAN": 2.12, "PBEsol": 2.18, "RPBE": 1.98}}}, {"defect": "Cu as an interstitial, or on a site beside an interstitial Ru atom", "not_calculated": "The learned potential put this defect's forms, and any routes that it found, over 1 eV above another's."}], "at_the_interface": [{"defect": "Cu on a site", "searched": {"PET-MAD": {"starts": 20, "forms": 5}, "r²SCAN": {"forms": 2}}, "forms": [{"form": "A", "Cu": {"height_A": -1.04, "neighbours_A": {"Ru": [2.54, 2.54, 2.54, 2.6, 2.6, 2.6, 2.85, 2.85, 2.85], "N": [2.77, 2.77, 2.77], "Al": [3.18, 3.18, 3.18]}, "next_atom_beyond_those_A": 3.71, "Voronoi_volume_A3": 13.7, "from_the_nearest_Ru_site_A": 0.04, "Bader_charge_e": 0.21}, "over_the_lowest_form_eV": {"r²SCAN": 0.0}}, {"form": "B", "Cu": {"height_A": -0.92, "neighbours_A": {"N": [2.1]}, "next_atom_beyond_those_A": 2.55, "Voronoi_volume_A3": 13.4, "from_the_nearest_Ru_site_A": 0.12, "Bader_charge_e": 0.22}, "over_the_lowest_form_eV": {"r²SCAN": 0.07}}], "lowest_form_over_the_lowest_state_of_Cu_here_eV": {"r²SCAN": 0.0, "PBEsol": 0.0, "RPBE": 0.0}}, {"defect": "Cu in place of Ru, with one Ru vacancy", "searched": {"PET-MAD": {"starts": 88, "forms": 59, "paths": 100}, "r²SCAN": {"forms": 11, "paths": 7, "further_tops_looked_at": 3}}, "forms": [{"form": "A", "Cu": {"height_A": -0.89, "neighbours_A": {"N": [1.98]}, "next_atom_beyond_those_A": 2.57, "Voronoi_volume_A3": 15.5, "from_the_nearest_Ru_site_A": 0.28, "Bader_charge_e": 0.28}, "emptiest_Ru_site_before_it_was_emptied": {"height_A": -1.08, "neighbours_A": {"Ru": [2.55, 2.55, 2.55, 2.55, 2.55, 2.55, 2.86, 2.86, 2.86], "N": [2.8, 2.8, 2.8], "Al": [3.23, 3.23, 3.23]}, "next_atom_beyond_those_A": 3.7, "Voronoi_volume_A3": 13.7}, "nearest_atom_to_that_site_now_A": 2.32, "Cu_to_that_A": 2.32, "over_the_lowest_form_eV": {"r²SCAN": 0.0}}, {"form": "B", "Cu": {"height_A": -0.92, "neighbours_A": {"N": [2.08]}, "next_atom_beyond_those_A": 2.54, "Voronoi_volume_A3": 13.9, "from_the_nearest_Ru_site_A": 0.11, "Bader_charge_e": 0.2}, "emptiest_Ru_site_before_it_was_emptied": {"height_A": -1.08, "neighbours_A": {"Ru": [2.55, 2.55, 2.55, 2.55, 2.55, 2.55, 2.86, 2.86, 2.86], "N": [2.8, 2.8, 2.8], "Al": [3.23, 3.23, 3.23]}, "next_atom_beyond_those_A": 3.7, "Voronoi_volume_A3": 13.7}, "nearest_atom_to_that_site_now_A": 2.46, "Cu_to_that_A": 2.86, "over_the_lowest_form_eV": {"r²SCAN": 0.34}}, {"form": "C", "Cu": {"height_A": -0.89, "neighbours_A": {"N": [2.02]}, "next_atom_beyond_those_A": 2.6, "Voronoi_volume_A3": 13.6, "from_the_nearest_Ru_site_A": 0.21, "Bader_charge_e": 0.25}, "emptiest_Ru_site_before_it_was_emptied": {"height_A": -1.03, "neighbours_A": {"N": [2.2], "Ru": [2.53, 2.55, 2.58, 2.65, 2.71, 2.71, 2.72, 2.72, 2.86], "Al": [2.83]}, "next_atom_beyond_those_A": 3.25, "Voronoi_volume_A3": 13.3}, "nearest_atom_to_that_site_now_A": 2.03, "Cu_to_that_A": 4.27, "over_the_lowest_form_eV": {"r²SCAN": 0.48}}, {"form": "D", "Cu": {"height_A": -1.0, "neighbours_A": {"Ru": [2.52, 2.6, 2.6, 2.6, 2.62, 2.62, 2.9, 2.94], "N": [2.53, 2.77, 2.8], "Al": [3.04, 3.06, 3.27]}, "next_atom_beyond_those_A": 3.72, "Voronoi_volume_A3": 14.4, "from_the_nearest_Ru_site_A": 0.17, "Bader_charge_e": 0.22}, "emptiest_Ru_site_before_it_was_emptied": {"height_A": -1.03, "neighbours_A": {"N": [2.2], "Ru": [2.53, 2.55, 2.58, 2.65, 2.71, 2.71, 2.72, 2.72, 2.86], "Al": [2.83]}, "next_atom_beyond_those_A": 3.25, "Voronoi_volume_A3": 13.3}, "nearest_atom_to_that_site_now_A": 2.03, "Cu_to_that_A": 3.01, "over_the_lowest_form_eV": {"r²SCAN": 0.58}}, {"form": "E", "Cu": {"height_A": -0.88, "neighbours_A": {"N": [2.03]}, "next_atom_beyond_those_A": 2.55, "Voronoi_volume_A3": 13.9, "from_the_nearest_Ru_site_A": 0.17, "Bader_charge_e": 0.22}, "emptiest_Ru_site_before_it_was_emptied": {"height_A": -1.03, "neighbours_A": {"N": [2.2], "Ru": [2.53, 2.55, 2.58, 2.65, 2.71, 2.71, 2.72, 2.72, 2.86], "Al": [2.83]}, "next_atom_beyond_those_A": 3.25, "Voronoi_volume_A3": 13.3}, "nearest_atom_to_that_site_now_A": 2.1, "Cu_to_that_A": 2.71, "over_the_lowest_form_eV": {"r²SCAN": 0.62}}], "lowest_form_over_the_lowest_state_of_Cu_here_eV": {"r²SCAN": 0.74, "PBEsol": 0.96, "RPBE": 0.64}, "main_hops": [{"hop": 1, "between_forms": ["B", "D"], "atoms_that_move_A": [["Cu", 3.01]], "Cu_at_the_top": {"height_A": -0.84, "neighbours_A": {"N": [2.28, 2.44], "Ru": [2.37, 2.44, 2.46], "Al": [2.5]}, "next_atom_beyond_those_A": 2.83, "Voronoi_volume_A3": 15.9, "Bader_charge_e": 0.31}, "top_over_its_two_ends_eV": {"r²SCAN": [1.31, 1.06]}, "top_over_the_lowest_form_eV": {"r²SCAN": 1.65}}, {"hop": 2, "between_forms": ["one that isn't listed", "C"], "atoms_that_move_A": [["Ru", 2.7], ["Ru", 2.59]], "Ru_at_the_top": {"height_A": -0.93, "neighbours_A": {"N": [2.12], "Ru": [2.39, 2.42, 2.48, 2.58], "Al": [2.79]}, "next_atom_beyond_those_A": 2.89, "Voronoi_volume_A3": 15.0, "Bader_charge_e": 0.26, "moment_muB": 0.06}, "top_over_the_lowest_form_eV": {"r²SCAN": 2.21}}, {"hop": 3, "between_forms": ["E", "C"], "atoms_that_move_A": [["Ru", 2.78]], "Ru_at_the_top": {"height_A": -0.96, "neighbours_A": {"N": [2.12], "Ru": [2.39, 2.41, 2.58]}, "next_atom_beyond_those_A": 2.82, "Voronoi_volume_A3": 15.9, "Bader_charge_e": 0.24, "moment_muB": 0.69}, "top_over_its_two_ends_eV": {"r²SCAN": [1.61, 1.75]}, "top_over_the_lowest_form_eV": {"r²SCAN": 2.23}}], "lowest_route_along_[2-1-10]": {"hops_in_a_repeat": 10, "repeat_A": {"[2-1-10]": 5.41, "[01-10]": 0.0}, "highest_hop": 3, "migration_barrier_eV": {"r²SCAN": 2.23, "PBEsol": 2.33, "RPBE": 2.12}}, "lowest_route_along_[01-10]": {"hops_in_a_repeat": 10, "repeat_A": {"[2-1-10]": 2.7, "[01-10]": 4.68}, "highest_hop": 3, "migration_barrier_eV": {"r²SCAN": 2.23, "PBEsol": 2.33, "RPBE": 2.12}}}, {"defect": "Cu as an interstitial, or on a site beside an interstitial Ru atom", "not_calculated": "The learned potential put this defect's forms, and any routes that it found, over 1 eV above another's."}], "result": {"in the perfect crystal": {"carried_in_r²SCAN_by": "Cu in place of Ru, with one Ru vacancy", "activation_energy_eV": {"r²SCAN": 4.74, "PBEsol": 5.02, "RPBE": 4.43}}, "along [2-1-10]": {"carried_in_r²SCAN_by": "Cu in place of Ru, with one Ru vacancy", "activation_energy_eV": {"r²SCAN": 2.96, "PBEsol": 3.29, "RPBE": 2.76}}, "along [01-10]": {"carried_in_r²SCAN_by": "Cu in place of Ru, with one Ru vacancy", "activation_energy_eV": {"r²SCAN": 2.96, "PBEsol": 3.29, "RPBE": 2.76}}, "easiest_top_over_the_lowest_state_in_the_perfect_crystal_eV": {"r²SCAN": 2.32, "PBEsol": 2.61, "RPBE": 2.12}, "easiest_direction_less_the_perfect_crystal_eV": {"r²SCAN": -1.78, "PBEsol": -1.73, "RPBE": -1.68}, "with_the_segregation_energy_counted": {"about": "That difference plus the segregation energy is the change in the activation energy of the flux of Cu, while it's dilute and in equilibrium with the perfect crystal. A strongly bound one soon fills its sites, and then gains less.", "easiest_direction_less_the_perfect_crystal_eV": {"r²SCAN": -2.42, "PBEsol": -2.41, "RPBE": -2.32}, "agreement": "The methods agree on the sign. In r²SCAN, PBEsol and RPBE that flux has a lower activation energy along the interface. They span 0.10 eV, or 4% of the largest."}, "log10_rates": {"about": "The common logarithm of (kT/h) exp(−E/kT), per second, with that activation energy as E. The prefactor is assumed, and entropies and correlation are left out, so it may be off by a few powers of ten.", "at_100_C": {"easiest direction": {"r²SCAN": -27.1, "PBEsol": -31.5, "RPBE": -24.4, "spread": 7.1}, "perfect crystal": {"r²SCAN": -51.1, "PBEsol": -54.9, "RPBE": -46.9, "spread": 8.0}}, "at_400_C": {"easiest direction": {"r²SCAN": -9.0, "PBEsol": -11.5, "RPBE": -7.5, "spread": 4.0}, "perfect crystal": {"r²SCAN": -22.3, "PBEsol": -24.4, "RPBE": -20.0, "spread": 4.4}}}}, "structures": {"of": "Cu in place of Ru, with one Ru vacancy, at the interface, relaxed in r²SCAN", "cell_A": [[8.1129, 4.684, 0.0], [-8.1129, 4.684, 0.0], [0.0, 0.0, 25.2926]], "interface_at_z_A": 12.65, "symbols": "N N N Al Al Al N N N Al Al Al N N N Al Al Al Ru Ru Ru Ru Ru Ru Ru Ru Ru Ru Ru Ru N N N Al Al Al N N N Al Al Al N N N Al Al Al N N N Al Al Al N N N Al Al Al N N N Al Al Al N N N Al Al Al N N N Al Al Al N N N Al Al Al Ru Ru Ru Ru Ru Ru Ru Ru Ru Ru Ru Ru Ru Ru Ru Ru Ru Ru Ru Ru Ru Ru Ru Ru Ru Ru Ru Ru Ru Ru Ru Ru Ru Ru Ru Ru Ru Ru Ru Ru Ru Ru Ru Ru Ru Ru Ru Ru Ru Ru Ru Ru Ru Ru Ru Ru Ru Ru Ru Ru Ru Ru Ru Ru Ru Ru Ru Ru Ru Ru Cu", "lowest_form_A": [[3.61, 0.01, 21.11], [-1.79, 3.13, 21.11], [0.91, 1.56, 21.11], [2.7, 1.58, 21.74], [2.7, 4.67, 21.74], [0.03, 3.13, 21.74], [0.9, 4.7, 21.11], [-4.49, 7.81, 21.11], [-1.8, 6.24, 21.11], [-0.0, 6.27, 21.74], [-0.0, 9.36, 21.74], [-2.68, 7.81, 21.74], [6.31, 4.7, 21.11], [0.92, 7.81, 21.11], [3.61, 6.24, 21.11], [5.41, 6.27, 21.74], [5.41, 9.36, 21.74], [2.73, 7.81, 21.74], [0.45, 0.8, 24.23], [-0.9, 3.12, 24.23], [1.81, 3.13, 24.2], [3.17, 0.78, 24.23], [-2.25, 5.48, 24.23], [-3.6, 7.8, 24.23], [-0.89, 7.81, 24.2], [0.47, 5.47, 24.23], [3.16, 5.48, 24.23], [1.8, 7.8, 24.23], [4.51, 7.81, 24.2], [5.88, 5.47, 24.23], [2.69, 1.54, 13.65], [-0.01, -0.01, 13.66], [-0.03, 3.1, 13.67], [3.59, -0.02, 14.22], [-1.82, 3.11, 14.23], [0.88, 1.54, 14.21], [3.6, -0.01, 16.13], [-1.82, 3.12, 16.14], [0.9, 1.55, 16.13], [2.7, 1.55, 16.71], [-0.01, -0.01, 16.71], [-0.01, 3.11, 16.72], [2.7, 1.56, 18.62], [-0.0, -0.0, 18.62], [0.0, 3.12, 18.62], [3.6, 0.0, 19.2], [-1.8, 3.12, 19.2], [0.9, 1.56, 19.2], [0.0, 6.21, 13.66], [-2.72, 4.68, 13.66], [-2.74, 7.79, 13.66], [0.89, 4.66, 14.22], [-4.53, 7.79, 14.22], [-1.8, 6.24, 14.2], [0.9, 4.67, 16.13], [-4.52, 7.8, 16.13], [-1.81, 6.24, 16.12], [-0.01, 6.23, 16.71], [-2.71, 4.68, 16.71], [-2.71, 7.8, 16.71], [-0.0, 6.24, 18.62], [-2.71, 4.68, 18.62], [-2.7, 7.8, 18.62], [0.9, 4.68, 19.2], [-4.5, 7.8, 19.2], [-1.8, 6.24, 19.2], [5.41, 6.21, 13.7], [2.69, 4.68, 13.66], [2.67, 7.79, 13.69], [6.31, 4.64, 14.22], [0.86, 7.79, 14.22], [3.6, 6.23, 14.24], [6.3, 4.66, 16.13], [0.88, 7.79, 16.13], [3.6, 6.24, 16.14], [5.4, 6.23, 16.71], [2.7, 4.68, 16.72], [2.69, 7.8, 16.71], [5.41, 6.24, 18.62], [2.7, 4.68, 18.62], [2.7, 7.8, 18.62], [6.31, 4.68, 19.2], [0.9, 7.8, 19.2], [3.6, 6.24, 19.2], [-0.89, 1.57, 1.02], [-2.26, 3.93, 1.02], [0.46, 3.89, 1.02], [1.84, 1.58, 1.02], [0.47, 0.8, 3.15], [-0.89, 3.13, 3.14], [1.82, 3.14, 3.14], [3.18, 0.79, 3.14], [-0.88, 1.58, 5.3], [-2.23, 3.92, 5.28], [0.47, 3.92, 5.3], [1.82, 1.58, 5.28], [0.47, 0.79, 7.44], [-0.86, 3.14, 7.44], [1.83, 3.14, 7.43], [3.18, 0.82, 7.44], [-0.85, 1.56, 9.59], [-2.19, 3.9, 9.54], [0.49, 3.95, 9.55], [1.78, 1.58, 9.56], [-0.7, 3.15, 11.62], [1.86, 3.16, 11.56], [3.1, 0.95, 11.59], [-3.59, 6.26, 1.03], [-4.96, 8.62, 1.02], [-2.25, 8.58, 1.02], [-0.87, 6.26, 1.02], [-2.23, 5.49, 3.14], [-3.59, 7.82, 3.14], [-0.88, 7.82, 3.15], [0.47, 5.47, 3.14], [-3.58, 6.26, 5.29], [-4.94, 8.6, 5.28], [-2.23, 8.61, 5.3], [-0.88, 6.26, 5.28], [-2.23, 5.48, 7.43], [-3.56, 7.83, 7.44], [-0.88, 7.83, 7.43], [0.47, 5.5, 7.44], [-3.56, 6.28, 9.56], [-4.9, 8.59, 9.54], [-2.16, 8.64, 9.56], [-0.91, 6.31, 9.55], [-2.3, 5.35, 11.6], [-3.31, 7.84, 11.61], [0.34, 5.73, 11.61], [1.82, 6.25, 1.03], [0.45, 8.61, 1.01], [3.16, 8.58, 1.02], [4.54, 6.26, 1.02], [3.18, 5.49, 3.14], [1.81, 7.82, 3.13], [4.52, 7.82, 3.14], [5.88, 5.47, 3.13], [1.82, 6.26, 5.29], [0.48, 8.6, 5.28], [3.18, 8.61, 5.3], [4.53, 6.26, 5.28], [3.17, 5.48, 7.44], [1.84, 7.83, 7.42], [4.53, 7.83, 7.44], [5.89, 5.5, 7.42], [1.82, 6.29, 9.56], [0.49, 8.57, 9.52], [3.18, 8.66, 9.56], [4.5, 6.27, 9.55], [3.1, 5.35, 11.6], [2.01, 7.81, 11.65], [4.55, 7.86, 11.55], [5.77, 5.64, 11.64], [0.25, 0.45, 11.76]], "top_of_the_easiest_route_A": [[3.61, 0.01, 21.11], [-1.79, 3.13, 21.11], [0.91, 1.56, 21.11], [2.7, 1.58, 21.74], [2.7, 4.67, 21.74], [0.03, 3.13, 21.74], [0.9, 4.7, 21.11], [-4.49, 7.81, 21.11], [-1.8, 6.24, 21.11], [-0.0, 6.27, 21.74], [-0.0, 9.36, 21.74], [-2.68, 7.81, 21.74], [6.31, 4.7, 21.11], [0.92, 7.81, 21.11], [3.61, 6.24, 21.11], [5.41, 6.27, 21.74], [5.41, 9.36, 21.74], [2.73, 7.81, 21.74], [0.45, 0.8, 24.23], [-0.9, 3.12, 24.23], [1.81, 3.13, 24.2], [3.17, 0.78, 24.23], [-2.25, 5.48, 24.23], [-3.6, 7.8, 24.23], [-0.89, 7.81, 24.2], [0.47, 5.47, 24.23], [3.16, 5.48, 24.23], [1.8, 7.8, 24.23], [4.51, 7.81, 24.2], [5.88, 5.47, 24.23], [2.61, 1.74, 13.58], [-0.09, 0.22, 13.69], [-0.04, 3.38, 13.64], [3.52, 0.17, 14.24], [-1.84, 3.31, 14.18], [0.81, 1.77, 14.19], [3.54, 0.14, 16.14], [-1.85, 3.25, 16.1], [0.85, 1.72, 16.11], [2.64, 1.69, 16.73], [-0.05, 0.15, 16.72], [-0.04, 3.27, 16.7], [2.67, 1.64, 18.62], [-0.03, 0.09, 18.62], [-0.02, 3.21, 18.61], [3.58, 0.07, 19.21], [-1.82, 3.2, 19.21], [0.88, 1.64, 19.21], [-0.11, 6.5, 13.7], [-2.79, 4.89, 13.74], [-2.83, 7.99, 13.72], [0.85, 4.95, 14.2], [-4.61, 7.98, 14.23], [-1.9, 6.45, 14.26], [0.86, 4.85, 16.12], [-4.58, 7.94, 16.14], [-1.86, 6.39, 16.16], [-0.05, 6.39, 16.73], [-2.75, 4.81, 16.71], [-2.77, 7.94, 16.72], [-0.03, 6.33, 18.63], [-2.73, 4.76, 18.61], [-2.73, 7.89, 18.62], [0.88, 4.76, 19.21], [-4.53, 7.88, 19.21], [-1.83, 6.31, 19.2], [5.36, 6.45, 13.56], [2.66, 4.9, 13.67], [2.59, 7.97, 13.73], [6.23, 4.85, 14.24], [0.8, 8.03, 14.26], [3.56, 6.43, 14.23], [6.25, 4.82, 16.13], [0.84, 7.96, 16.16], [3.57, 6.39, 16.13], [5.37, 6.38, 16.72], [2.66, 4.82, 16.71], [2.65, 7.94, 16.72], [5.39, 6.33, 18.62], [2.68, 4.76, 18.62], [2.68, 7.88, 18.62], [6.28, 4.76, 19.21], [0.88, 7.88, 19.2], [3.58, 6.32, 19.21], [-0.88, 1.53, 1.02], [-2.25, 3.89, 1.02], [0.47, 3.86, 1.02], [1.85, 1.53, 1.02], [0.49, 0.72, 3.15], [-0.87, 3.07, 3.14], [1.84, 3.06, 3.13], [3.19, 0.71, 3.14], [-0.85, 1.46, 5.28], [-2.2, 3.8, 5.29], [0.51, 3.8, 5.3], [1.85, 1.45, 5.29], [0.5, 0.64, 7.45], [-0.82, 2.98, 7.42], [1.91, 2.98, 7.38], [3.22, 0.65, 7.43], [-0.83, 1.43, 9.57], [-2.13, 3.74, 9.58], [0.57, 3.73, 9.48], [1.82, 1.39, 9.52], [1.94, 2.9, 11.57], [3.11, 0.71, 11.56], [-3.58, 6.22, 1.02], [-4.95, 8.58, 1.02], [-2.24, 8.54, 1.02], [-0.86, 6.22, 1.02], [-2.21, 5.41, 3.13], [-3.57, 7.75, 3.14], [-0.86, 7.74, 3.14], [0.49, 5.4, 3.15], [-3.55, 6.16, 5.28], [-4.89, 8.5, 5.29], [-2.19, 8.49, 5.3], [-0.85, 6.14, 5.3], [-2.2, 5.32, 7.42], [-3.51, 7.69, 7.45], [-0.82, 7.67, 7.43], [0.52, 5.33, 7.44], [-3.54, 6.12, 9.54], [-4.85, 8.43, 9.56], [-2.1, 8.41, 9.57], [-0.84, 6.0, 9.52], [-2.44, 5.26, 11.68], [-3.3, 7.71, 11.64], [-0.5, 7.09, 11.68], [-0.3, 4.18, 11.69], [1.82, 6.22, 1.02], [0.46, 8.58, 1.02], [3.17, 8.54, 1.02], [4.55, 6.22, 1.02], [3.2, 5.41, 3.14], [1.83, 7.75, 3.13], [4.55, 7.75, 3.14], [5.9, 5.4, 3.14], [1.86, 6.15, 5.27], [0.51, 8.49, 5.3], [3.21, 8.49, 5.3], [4.57, 6.14, 5.3], [3.22, 5.33, 7.44], [1.88, 7.67, 7.43], [4.58, 7.68, 7.45], [5.94, 5.33, 7.45], [1.85, 6.09, 9.57], [0.57, 8.4, 9.58], [3.25, 8.45, 9.56], [4.57, 6.07, 9.54], [3.11, 5.22, 11.61], [2.06, 7.68, 11.66], [4.65, 7.55, 11.59], [5.86, 5.38, 11.59], [0.31, 0.37, 11.76]]}, "run_times": ["search for forms and paths on the learned potential PET-MAD, 15 runs (95 to 156 atoms): 2 to 3,589 s each on 8 vCPUs (AMD EPYC, Intel Xeon).", "search for forms and paths on the learned potential PET-MAD, 2 runs (155 to 157 atoms): 957 to 6,149 s each on 16 vCPUs (AMD EPYC, Intel Xeon).", "force constants on the learned potential PET-MAD, from which DFT's optimiser starts, 8 runs (155 to 156 atoms): 46 to 212 s each on 8 vCPUs (AMD EPYC, Intel Xeon).", "r²SCAN relaxations of forms, paths and saddles in the DFT code, 10 runs (155 to 156 atoms): 28 to 99 s each on one H100.", "r²SCAN single point, with a search for lower electronic states, in the DFT code, 10 runs (155 to 156 atoms): 53 to 98 s each on one H100.", "PBEsol stresses of the perfect crystal, for its lattice, in the DFT code (2 atoms): 13 s on 16 vCPUs (AMD EPYC).", "PBEsol single point, with a search for lower electronic states, in the DFT code, 4 runs (155 to 156 atoms): 29 to 34 s each on one H100.", "RPBE stresses of the perfect crystal, for its lattice, in the DFT code (2 atoms): 13 s on 16 vCPUs (AMD EPYC).", "RPBE single point, with a search for lower electronic states, in the DFT code, 4 runs (155 to 156 atoms): 28 to 40 s each on one H100.", "r²SCAN single point, with a search for lower electronic states, in the DFT code (156 atoms): 51 s on one H200.", "PBEsol single point, with a search for lower electronic states, in the DFT code (156 atoms): 24 s on one H200.", "RPBE single point, with a search for lower electronic states, in the DFT code (156 atoms): 26 s on one H200.", "r²SCAN relaxations of forms, paths and saddles in the DFT code, 7 runs (95 to 96 atoms): 172 to 1,282 s each on 8 vCPUs (AMD EPYC, Intel Xeon).", "r²SCAN single point, with a search for lower electronic states, in the DFT code, 6 runs (95 to 96 atoms): 584 to 2,326 s each on 8 vCPUs (AMD EPYC, Intel Xeon).", "PBEsol single point, with a search for lower electronic states, in the DFT code, 5 runs (95 to 96 atoms): 355 to 711 s each on 8 vCPUs (AMD EPYC, Intel Xeon).", "RPBE single point, with a search for lower electronic states, in the DFT code, 5 runs (95 to 96 atoms): 338 to 1,721 s each on 8 vCPUs (AMD EPYC, Intel Xeon)."]}